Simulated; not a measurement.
{"property": "nucleation of a metal on a surface: a small cluster", "metal": "Ir", "atoms": 3, "substrate": "Si(110), with one H on each top Si atom", "series": ["Ir clusters on Si(110), with one H on each top Si atom, by the number of atoms", "Clusters of 3 atoms on Si(110), with one H on each top Si atom, by the metal", "Clusters of 3 Ir atoms, by the substrate"], "slab": "The slab was cut from the bulk crystal, with 5 atomic layers and an H-capped back. The lowest layer and its H are held. Its cell has 84 atoms.", "method": "Plane-wave PAW DFT, with a dipole correction, a 2×2 k-mesh shifted off Γ and 0.03 eV of Gaussian smearing, from which the energies are extrapolated to none. r²SCAN+rVV10 (cutoff 570 eV) chose the structures. PBEsol (510 eV) and rev-vdW-DF2 (510 eV) relaxed those again wherever they give a value, with no wider search. All are on r²SCAN+rVV10's lattice. In the DFT code each final energy had a search for lower electronic states with collinear spins, which doesn't try every magnetic order. There is no spin–orbit, zero-point or thermal term, and no vibrations were calculated. The free atom is in each method's lowest state, which needn't be the real atom's.", "search": "The learned potentials PET-MAD-S v1.6.0 and PET-OMat-S v1.0.0 (with D3) and a third one relaxed 530 random, grown and altered starts, and any that split or came within 4.3 Å of its periodic image was dropped. r²SCAN+rVV10 at 450 eV on a 1×1 k-mesh shifted off Γ began to relax 8 of their low structures, and went on with 1, of which 1 had the full settings. A potential also chose some of the relaxations' steps, but every structure here ends on DFT's own forces (at most 0.06 eV/Å, or 0.08 in the other relaxed methods).", "definitions": "On the learned potentials most of this metal's clusters break bonds of this surface, so flat and heaped ones aren't compared. The energies are of the lowest structure that was met by relaxing clusters onto the surface, and include any reaction, so the binding against free atoms is only a lower bound. A positive binding is a gain.", "known_errors": "This method missed our own marks against measurements. In r²SCAN+rVV10, dimers' binding on metals had a median error of 47% (0.09 eV; always guessing the measured median gives 34%), too strong in 6 of 14, with the right sign in 10 of 11 changes over 0.1 eV. Lone atoms' binding, nearly all on metals, had a median error of 26% (0.53 eV; always guessing the measured median gives 15%), too strong in 21 of 26, with the right sign in 48 of 62 changes over 0.1 eV. Whether the flat cluster of six is the lower gave the observed wetting in 50 of 59 pairs, and wrongly said 'wets' in 9 and 'does not wet' in 0, while guessing that metals alone are wetted gets 50. No nitride, silica or passivated face was among these. A search of twice the effort from another seed, on 5 random pairs of this sort, ended over 0.1 eV lower for 3 of 10 structures and as much higher for 1 (by at most 0.6 eV, or 4% of that one's binding against free atoms).", "doubts": ["Some of these results are doubtful; see the notes after them."], "energies_eV": {"energy per atom over the bulk metal": {"r²SCAN+rVV10": 1.09, "PBEsol": 0.74, "rev-vdW-DF2": 1.04}, "binding per atom, against free atoms": {"r²SCAN+rVV10": 6.49, "PBEsol": 7.64, "rev-vdW-DF2": 6.67}}, "structures_in_r²SCAN+rVV10": {"surface_cell_ang": [[11.53, 0.0], [0.0, 10.87]], "lowest": {"shape": "planar", "distances_between_neighbours_ang": [2.87, 2.95, 3.06], "each_atom's_nearest_in_the_slab_ang": ["Si 2.38, Si 2.40, Si 2.42, Si 2.43, Si 2.46, Si 2.48", "H 1.60, H 1.61, H 1.75, Si 2.33, Si 2.39, Si 2.48", "H 1.60, Si 2.29, Si 2.34, Si 2.37, Si 2.43"], "heights_over_the_clean_slab's_highest_atom_but_H_ang": [-0.24, 1.46, 0.41], "slab_bonds_parted": {"H–Si": 5, "Si–Si": 3}, "largest_move_of_a_slab_atom_but_H_ang": 2.66, "atoms'_Hirshfeld_moments_muB": [0.2, 0.1, 0.0], "moment_of_the_cell_muB": 1.0, "highest_filled_and_lowest_empty_level_on_the_mesh_from_the_vacuum_eV": [-5.01, -4.78], "binding_within_the_cluster_lifted_off_and_frozen_eV": 5.03, "binding_of_that_frozen_cluster_to_the_slab_eV": 14.43, "distance_to_its_periodic_image_ang": 8.1, "atoms_from_its_middle_ang": ["Ir -0.70 -1.28 -0.78", "Ir 1.48 -0.24 0.92", "Ir -0.78 1.52 -0.13"], "nearest_slab_atoms_ang": ["H 2.30 0.43 2.11", "H -0.89 2.85 0.76", "H 2.46 -1.36 1.51", "H 0.68 1.31 1.01", "Si 1.01 2.50 -1.18", "Si -0.80 -0.26 1.39", "Si -2.70 2.87 -0.47", "Si 1.53 -2.10 -0.58", "Si -0.53 0.55 -2.35", "Si -2.67 -2.54 -0.14", "Si -2.59 -1.13 -2.34", "Si 2.84 1.26 -0.51", "Si -0.70 -3.74 -0.47", "Si 1.21 -1.10 -2.67", "H -3.12 -2.09 1.22", "H -2.97 3.91 0.58"]}}, "lone_adatom": {"in_r²SCAN+rVV10": {"each_atom's_nearest_in_the_slab_ang": ["H 1.55, H 1.58, Si 2.38, Si 2.40, Si 2.73"], "heights_over_the_clean_slab's_highest_atom_but_H_ang": [0.82], "slab_bonds_parted": {"H–Si": 2}, "largest_move_of_a_slab_atom_but_H_ang": 0.22, "atoms'_Hirshfeld_moments_muB": [0.2], "moment_of_the_cell_muB": 1.0, "highest_filled_and_lowest_empty_level_on_the_mesh_from_the_vacuum_eV": [-4.71, -4.23]}}, "free_atom's_unpaired_electrons": {"r²SCAN+rVV10": 3.0, "PBEsol": 3.0, "rev-vdW-DF2": 3.0, "HSE06+D3(BJ)": 3.0}, "bulk_metal_cohesive_energy_eV": {"r²SCAN+rVV10": 7.58, "PBEsol": 8.38, "rev-vdW-DF2": 7.71}, "clean_slab_in_r²SCAN+rVV10": {"band_edges_from_the_vacuum_on_a_2x2_mesh_through_Gamma_eV": [-4.82, -3.58]}, "other_runs": "Those of the lone adatom, the clean slab and the other references are in this pair's record of two atoms, and each smaller cluster's in its own.", "notes_on_the_results": {"doubts": ["Where a surface reacts, a wider search often finds a lower lone adatom, and this one has had none. So no binding of a lone adatom, or against one, is given.", "On the learned potentials, bonds of the slab parted under 100% of the clusters of four that were let down on it. Such structures are many, so a lower one may well have been missed, for the lone adatom too."]}, "run_times": ["relaxations with a learned potential, and not DFT, 2 runs (87 atoms): 16 to 25 s each on one shared H100.", "search for a cluster's structures on the learned potential PET-MAD-S v1.6.0 (87 atoms): 1,211 s on 8 vCPUs (AMD EPYC).", "search for a cluster's structures on the learned potential PET-OMat-S v1.0.0 (87 atoms): 1,100 s on 8 vCPUs (AMD EPYC).", "r²SCAN+rVV10 points of a first look at a cluster, in the DFT code, 5 runs (87 atoms): 168 to 277 s each on 8 vCPUs (AMD EPYC 9755, Intel Xeon).", "r²SCAN+rVV10 points of a first look at a cluster (first steps chosen on PET-MAD-S v1.6.0, corrected to them), in the DFT code (87 atoms): 233 s on 8 vCPUs (Intel Xeon).", "r²SCAN+rVV10 points of a first look at a cluster (first steps chosen on PET-OMat-S v1.0.0, corrected to them), in the DFT code, 2 runs (87 atoms): 139 to 226 s each on 8 vCPUs (AMD EPYC 9755, Intel Xeon).", "r²SCAN+rVV10 points that relax a cluster (first steps chosen on PET-OMat-S v1.0.0, corrected to them), in the DFT code (87 atoms): 631 s on 8 vCPUs (Intel Xeon).", "r²SCAN+rVV10 points that relax a cluster, with the search for lower states (first steps chosen on PET-OMat-S v1.0.0, corrected to them), in the DFT code (87 atoms): 905 s on 16 vCPUs (Intel Xeon).", "PBEsol points that relax a cluster, with the search for lower states (first steps chosen on PET-OMat-S v1.0.0, corrected to them), in the DFT code (87 atoms): 300 s on 16 vCPUs (AMD EPYC 9755).", "rev-vdW-DF2 points that relax a cluster, with the search for lower states (first steps chosen on PET-OMat-S v1.0.0, corrected to them), in the DFT code (87 atoms): 300 s on 16 vCPUs (Intel Xeon).", "r²SCAN+rVV10 single points of a cluster lifted off its slab, with the search for lower states, in the DFT code (3 atoms): 1,471 s on 8 vCPUs (Intel Xeon)."]}